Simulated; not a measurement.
{"series": "Pairs of Ga on a site of Al with a defect between the sites in α-Al2O3, at the charge +1", "what_changes": "the partner", "about": "These values are gathered from the members' own records, and the series may have further members that aren't given here. A pair of members is compared in the methods that have both. The methods disagree on it if two put it in opposite orders, each by more than any stated margin, and it's otherwise too close to tell if one is within that margin. Signs are counted likewise. A percentage is null where the mean size is within the margin. Agreement between methods doesn't show that they're right.", "quantities": [{"quantity": "the relaxation volume with the Fermi level tied to the conduction band's edge, in Å³", "methods_and_checks": ["Plane-wave PAW DFT, from supercells' stresses, with each method on its own lattice. Against measurements, and as a share of their mean size, HSE06 missed the volumes of 12 dopants in Si, Ge, GaAs and diamond by 20% on average, the pressure shifts of 16 levels in Si, Ge, GaAs and InP by 19%, and the traceless dipoles of 6 defects in Si and diamond by 26%, with every clear sign right. Most of those levels' shifts are largely the band's own. No other host was checked, and so no oxide or nitride."], "members": [{"member": "an interstitial H", "HSE06": 14.1, "DD-r²SCAN": 13.6, "r²SCAN": 13.9}, {"member": "an interstitial O", "HSE06": 20.8, "DD-r²SCAN": 20.2, "r²SCAN": 20.5}], "agreement": {"margin": 0.7, "all methods": {"on_each_member's_sign": {"agree": 2, "disagree": 0}, "on_each_pair's_order": {"agree": 1, "disagree": 0}}, "DD-r²SCAN against HSE06": {"on_each_member's_sign": {"agree": 2, "disagree": 0}, "on_each_pair's_order": {"agree": 1, "disagree": 0}, "mean_difference": -0.55, "mean_absolute_difference_as_percent_of_the_mean_size": 3.2, "mean_absolute_difference_in_changes_between_members_as_percent_of_their_mean_size": 1.5}, "r²SCAN against HSE06": {"on_each_member's_sign": {"agree": 2, "disagree": 0}, "on_each_pair's_order": {"agree": 1, "disagree": 0}, "mean_difference": -0.25, "mean_absolute_difference_as_percent_of_the_mean_size": 1.4, "mean_absolute_difference_in_changes_between_members_as_percent_of_their_mean_size": 1.5}}}]}